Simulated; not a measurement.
{"series": "Single impacts of Ar at 50 eV on Si(100)-(2×1), with one Br on each dimer atom, aimed at point 2 of an evenly scattered sequence", "what_changes": "the angle from the normal", "about": "These values are gathered from the members' own records, and the series may have further members that aren't given here. A pair of members is compared in the methods that have both. The methods disagree on it if two put it in opposite orders, each by more than any stated margin, and it's otherwise too close to tell if one is within that margin. Signs are counted likewise. A percentage is null where the mean size is within the margin. Agreement between methods doesn't show that they're right.", "quantities": [{"quantity": "the share of its energy that the projectile takes away, in %", "methods_and_checks": ["Each value is from one trajectory of a neutral atom into a slab at rest, by Born–Oppenheimer dynamics in VASP in the functional that is named. It hasn't been checked against measurements. The periodic cells are small, which can change what leaves and the damage. Such cells were tested against much larger ones with Ar, on a learned potential. Where either cell lost an atom off its top, both lost as many in about 70%. The counts of broken bonds differed by 28% of their mean. Bonds are judged by distance."], "members": [{"member": "0°", "note": "In r²SCAN: The Ar hasn't left by the end, when it's 3.2 Å beneath the host's top, with 0.0 eV of kinetic energy. Knocked out through the back: Si. The impact reaches the slab's back, so the slab wasn't relaxed. Its own record lists a doubt.", "r²SCAN": 0.0}, {"member": "30°", "note": "In r²SCAN: The Ar hasn't left by the end, when it's 3.7 Å beneath the host's top, with 0.2 eV of kinetic energy. Nothing leaves within 564 fs. The impact reaches the slab's back, so the slab wasn't relaxed. Its own record lists a doubt.", "r²SCAN": 0.0}, {"member": "55°", "note": "In r²SCAN: The Ar is reflected, and keeps 13.93 eV (27.9% of its energy). Nothing else leaves within 698 fs. No bond is left broken or new.", "r²SCAN": 27.9}, {"member": "75°", "note": "In r²SCAN: The Ar is reflected, and keeps 45.95 eV (91.9% of its energy). Nothing else leaves within 229 fs. No bond is left broken or new.", "r²SCAN": 91.9}]}, {"quantity": "the projectile's greatest depth beneath the host's highest atom, in Å", "methods_and_checks": ["Each value is from one trajectory of a neutral atom into a slab at rest, by Born–Oppenheimer dynamics in VASP in the functional that is named. It hasn't been checked against measurements."], "members": [{"member": "0°", "note": "Its own record lists a doubt.", "r²SCAN": 4.11}, {"member": "30°", "note": "Its own record lists a doubt.", "r²SCAN": 4.78}, {"member": "55°", "r²SCAN": 1.29}, {"member": "75°", "r²SCAN": -3.27}]}, {"quantity": "the greatest kinetic energy of any of the slab's atoms, in eV", "methods_and_checks": ["Each value is from one trajectory of a neutral atom into a slab at rest, by Born–Oppenheimer dynamics in VASP in the functional that is named. It hasn't been checked against measurements."], "members": [{"member": "0°", "note": "Its own record lists a doubt.", "r²SCAN": 36.03}, {"member": "30°", "note": "Its own record lists a doubt.", "r²SCAN": 23.2}, {"member": "55°", "r²SCAN": 12.08}, {"member": "75°", "r²SCAN": 2.88}]}, {"quantity": "the potential energy at the step with the greatest force on the projectile, in eV", "methods_and_checks": ["Single points in VASP on structures from one r²SCAN trajectory for each member, counted from the slab at rest and the projectile far away. All the methods share those structures, and what an impact leaves is partly chance, so their agreement doesn't make a jump between members a trend. No such energy has been checked against a measurement."], "members": [{"member": "0°", "note": "Its own record lists a doubt.", "r²SCAN": 24.43, "r²SCAN+rVV10": 24.25, "PBEsol": 23.41, "RPBE": 25.03}, {"member": "30°", "note": "Its own record lists a doubt.", "r²SCAN": 23.24, "r²SCAN+rVV10": 23.03, "PBEsol": 21.97, "RPBE": 23.82, "HSE06": 23.41}, {"member": "55°", "r²SCAN": 22.37, "r²SCAN+rVV10": 22.12, "PBEsol": 20.68, "RPBE": 23.03, "HSE06": 22.48}, {"member": "75°", "r²SCAN": 8.23, "r²SCAN+rVV10": 8.11, "PBEsol": 7.56, "RPBE": 8.52}], "agreement": {"margin": 0.2, "all methods": {"on_each_member's_sign": {"agree": 4, "disagree": 0}, "on_each_pair's_order": {"agree": 6, "disagree": 0}}, "r²SCAN+rVV10 against r²SCAN": {"on_each_member's_sign": {"agree": 4, "disagree": 0}, "on_each_pair's_order": {"agree": 6, "disagree": 0}, "mean_difference": -0.19, "mean_absolute_difference_as_percent_of_the_mean_size": 1.0, "mean_absolute_difference_in_changes_between_members_as_percent_of_their_mean_size": 0.8}, "PBEsol against r²SCAN": {"on_each_member's_sign": {"agree": 4, "disagree": 0}, "on_each_pair's_order": {"agree": 6, "disagree": 0}, "mean_difference": -1.16, "mean_absolute_difference_as_percent_of_the_mean_size": 5.9, "mean_absolute_difference_in_changes_between_members_as_percent_of_their_mean_size": 6.7}, "RPBE against r²SCAN": {"on_each_member's_sign": {"agree": 4, "disagree": 0}, "on_each_pair's_order": {"agree": 6, "disagree": 0}, "mean_difference": 0.533, "mean_absolute_difference_as_percent_of_the_mean_size": 2.7, "mean_absolute_difference_in_changes_between_members_as_percent_of_their_mean_size": 2.3}, "HSE06 against r²SCAN": {"on_each_member's_sign": {"agree": 2, "disagree": 0}, "on_each_pair's_order": {"agree": 1, "disagree": 0}, "mean_difference": 0.14, "mean_absolute_difference_as_percent_of_the_mean_size": 0.6, "mean_absolute_difference_in_changes_between_members_as_percent_of_their_mean_size": 6.9}}}]}